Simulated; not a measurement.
{"material": "P4/nmm BaHCl(001) on P4₂/mnm MnF₂(100)", "family": "junctions of semiconductors and insulators", "design": {"substrate": "MnF2", "film": "BaHCl", "fit": 1}, "method": "One abrupt interface between two stoichiometric slabs in vacuum, at 0 K, with the film strained to the substrate. Indices are on the axes of each space group's standard setting. Each crystal was relaxed beforehand in r²SCAN+rVV10 in VASP. The learned potential PET-MAD ranked its faces and endings, and with D3 chose the arrangement, and but for magnetic metals and some other magnets set the film's thinning and inner displacements and each slab's far face, which DFT holds as they are. r²SCAN+rVV10 in our DFT code (PAW, 480 eV, dipole correction) relaxed up to 6 Å on each side of the interface, and the same atoms of each slab alone, for up to three pairs of endings. The values are those of the pair with the highest work of separation less the cost of its two cuts, which is the potential's less what the bare slabs gain in DFT. Band edges are those of the unstrained bulk crystals in HSE06, plus any spin–orbit shift from r²SCAN in VASP, lined up by the atoms' potentials in each slab's middle, and followed to the interface along any field there.", "check_against_measurements": {"summary": "The valence offsets were compared with published measurements on 103 pairs, whatever face was measured, and the conduction offsets on 40, many of them derived from measured gaps. They were 0.91 and 0.93 eV off (root mean square). Half of the valence offsets were within 0.38 eV, but 19 missed by over 1 eV, and the worst by 3.9 eV. Sorted afterwards, those with a face that is said to be made neutral by a partly filled plane, or with a warning of a field, did no better than predicting no change, and those with a gap of over 6 eV were about 1.2 eV off. The work and the dipole are unchecked. About a fifth of the library was added after this comparison: most of its magnets, ordered alloys and semimetals, every crystal of over 24 atoms, and those with Pr, Nd or a noble gas.", "properties": {"valence offset": {"bar": "missed, with a mean error in a change of 0.92 eV, against a bar of 0.35 and 1.76 for predicting no change", "least_change_taken_as_resolved": "0.95 eV"}, "conduction offset": {"bar": "missed, with a mean error in a change of 0.70 eV, against a bar of 0.35 and 1.42 for predicting no change", "least_change_taken_as_resolved": "0.95 eV"}}}, "warnings": ["HSE06 can miss a magnet's gap by over 1 eV. It makes those of iron(III)'s and chromium(III)'s oxides too wide, and those of manganese(II)'s compounds too narrow.", "Nothing tests how far the two crystals would react in time, or whether this interface could be grown. Other faces, endings or oxygen contents can give very different values."], "caution": "Some of these results are doubtful; see the notes after them.", "substrate": {"formula": "MnF2", "space_group": "P4_2/mnm", "lattice_lengths_A": [4.835, 4.835, 3.29], "face": "(100)", "cells_in_the_ending": 1, "outer_planes_before_relaxing": "F, Mn at 0.9 Å, F at 1.9 Å, F at 2.4 Å", "on_the_relaxed_bare_face": "each element's outermost atom lies at a depth of 0.0 Å for F and 0.9 Å for Mn", "space_group_note": "The group is that without the spins. The cell was relaxed in a magnetic order of lower symmetry.", "hse06_gap_eV": 4.82, "r2scan_rvv10_gap_without_spin_orbit_coupling_eV": 2.88, "spin_orbit_coupling_included": false, "bare_ionisation_energy_eV": 7.56, "bare_electron_affinity_eV": 2.74}, "film": {"formula": "BaHCl", "space_group": "P4/nmm", "lattice_lengths_A": [4.369, 4.369, 7.188], "face": "(001)", "cells_in_the_ending": 1, "outer_planes_before_relaxing": "Cl, Ba at 1.0 Å, H₂ at 2.5 Å", "on_the_relaxed_bare_face": "each element's outermost atom lies at a depth of 0.0 Å for Cl, 1.0 Å for Ba and 2.5 Å for H", "note": "The lattice lengths are the unstrained crystal's, and the bare levels the strained film's.", "hse06_gap_eV": 4.43, "r2scan_rvv10_gap_without_spin_orbit_coupling_eV": 3.65, "spin_orbit_coupling_included": true, "bare_ionisation_energy_eV": 6.46, "bare_electron_affinity_eV": 2.02}, "fit": "5 cells of BaHCl(001) on 6 of MnF₂(100), with [2-10] along [010], in 95.4 Å² and 234 atoms; the film is strained by +1.0% and −1.0% in the plane and +0.1% along its normal", "values": {"valence_offset_eV": 0.28, "conduction_offset_eV": -0.11, "work_of_separation_J_per_m2": 0.42, "shortest_distance_across_A": 2.55, "interface_dipole_eV": -0.82, "alignment": "between types I and II, as the two conduction edges are nearly level"}, "standard_errors": {}, "definitions": {"valence_offset_eV": "The film's valence edge less the substrate's.", "conduction_offset_eV": "The film's conduction edge less the substrate's.", "work_of_separation_J_per_m2": "The energy to part the interface into two relaxed slabs, with the film still strained.", "shortest_distance_across_A": "The shortest distance between an atom of the substrate and one of the film.", "interface_dipole_eV": "How far joining raises the film's levels against the substrate's, from where a common vacuum level puts them."}, "search": ["the learned potential PET-MAD, with D3's dispersion, relaxed 32 placings, and has a work of separation of 0.54 J/m² for this one", "MnF₂ ends, before relaxing and in one cell of its face, in F, Mn at 0.9 Å, F at 1.9 Å, F at 2.4 Å", "BaHCl ends, before relaxing and in one cell of its face, in Cl, Ba at 1.0 Å, H₂ at 2.5 Å", "the potential has no spin, and was given Zn in place of Mn", "in the search, magnetic MnF₂ kept its bulk's structure throughout"], "other_endings": [], "bonding": "shortest distance across 2.55 Å (Cl–Mn, the film's atom first); contacts within 1.17 times their covalent radii and 0.7 Å of both atoms' shortest: Cl–Mn 3.1 per nm² at 2.55–2.71 Å, Ba–F 5.2 per nm² at 2.57–2.91 Å", "magnetism": ["bulk MnF₂ is antiferromagnetic, with 4.6 µB on Mn, which came lowest from 7 collinear starts in VASP's r²SCAN before it was relaxed, by 15 meV for each magnetic atom; longer and non-collinear orders weren't tried, and the real crystal's may differ", "in our DFT code's spheres, which differ from VASP's, its magnetic atoms nearest the interface have 4.1 to 4.2 µB on Mn, against 4.1 µB on Mn at the bare face; inside the slab they have 4.2 µB on Mn", "MnF₂'s cells are counted as magnetic ones, and its slab's moments needn't cancel", "with spins started as in the bulk, the joined cell has 0.0 µB, and its parts 0.0"], "moments_of_the_structures_atoms_bohr_magnetons": [-0.07, -4.18, -0.02, 0.02, 4.2, 0.03, -0.03, -4.2, -0.03, 0.03, 4.2, 0.03, -0.03, -4.2, -0.03, 0.03, 4.2, 0.03, -0.03, -4.15, -0.02, 0.02, 4.16, 0.06, -0.07, -4.18, -0.02, 0.02, 4.2, 0.03, -0.03, -4.2, -0.03, 0.03, 4.2, 0.03, -0.03, -4.2, -0.03, 0.03, 4.2, 0.03, -0.03, -4.21, -0.03, 0.02, 4.15, 0.07, -0.07, -4.18, -0.02, 0.02, 4.2, 0.03, -0.03, -4.2, -0.03, 0.03, 4.2, 0.03, -0.03, -4.2, -0.03, 0.03, 4.17, 0.03, -0.03, -4.16, -0.03, 0.02, 4.1, 0.06, -0.07, -4.18, -0.02, 0.02, 4.2, 0.03, -0.03, -4.2, -0.03, 0.03, 4.2, 0.03, -0.03, -4.2, -0.03, 0.03, 4.2, 0.03, -0.03, -4.16, -0.01, 0.02, 4.22, 0.07, -0.07, -4.18, -0.02, 0.02, 4.2, 0.03, -0.03, -4.2, -0.03, 0.03, 4.2, 0.03, -0.03, -4.2, -0.03, 0.03, 4.2, 0.04, -0.02, -4.27, -0.02, 0.03, 4.13, 0.06, -0.07, -4.18, -0.02, 0.02, 4.2, 0.03, -0.03, -4.2, -0.03, 0.03, 4.2, 0.03, -0.03, -4.2, -0.03, 0.03, 4.19, 0.02, -0.03, -4.18, -0.01, 0.03, 4.06, 0.07, -0.0, 0.0, 0.0, -0.0, 0.0, 0.0, 0.0, 0.0, 0.0, 0.0, 0.0, 0.0, 0.0, 0.0, 0.0, 0.0, 0.0, 0.02, 0.0, 0.0, -0.0, -0.0, 0.0, 0.0, 0.0, 0.0, 0.0, 0.0, 0.0, 0.0, 0.0, 0.0, 0.0, 0.0, 0.0, 0.02, -0.0, 0.0, -0.0, -0.0, 0.0, 0.0, 0.0, 0.0, 0.0, 0.0, 0.0, 0.0, 0.0, 0.0, 0.0, 0.0, 0.0, 0.02, 0.0, 0.0, -0.0, -0.0, -0.0, 0.0, 0.0, 0.0, 0.0, 0.0, 0.0, 0.0, 0.0, 0.0, 0.0, 0.0, 0.0, 0.01, -0.0, 0.0, -0.0, -0.0, 0.0, 0.0, 0.0, 0.0, 0.0, 0.0, 0.0, 0.0, 0.0, 0.0, 0.0, 0.0, 0.0, 0.01], "structure": {"cell_A": [[0.0, 9.671, 0.0], [-9.869, 0.0, 0.0], [0.0, 0.0, 53.76]], "symbols": "F Mn F F Mn F F Mn F F Mn F F Mn F F Mn F F Mn F F Mn F F Mn F F Mn F F Mn F F Mn F F Mn F F Mn F F Mn F F Mn F F Mn F F Mn F F Mn F F Mn F F Mn F F Mn F F Mn F F Mn F F Mn F F Mn F F Mn F F Mn F F Mn F F Mn F F Mn F F Mn F F Mn F F Mn F F Mn F F Mn F F Mn F F Mn F F Mn F F Mn F F Mn F F Mn F F Mn F F Mn F F Mn F F Mn F F Mn F F Mn F Cl Ba H H Ba Cl Cl Ba H H Ba Cl Cl Ba H H Ba Cl Cl Ba H H Ba Cl Cl Ba H H Ba Cl Cl Ba H H Ba Cl Cl Ba H H Ba Cl Cl Ba H H Ba Cl Cl Ba H H Ba Cl Cl Ba H H Ba Cl Cl Ba H H Ba Cl Cl Ba H H Ba Cl Cl Ba H H Ba Cl Cl Ba H H Ba Cl Cl Ba H H Ba Cl", "substrate_atoms": 144, "positions_from_the_learned_potential_A": [[-6.58, 1.47, 6.82], [-4.93, 2.42, 7.77], [-6.58, 3.37, 8.72], [-4.93, 0.95, 9.24], [-6.58, 4.84, 10.19], [-4.93, 3.89, 11.14], [-6.58, 1.47, 11.66], [-4.93, 2.42, 12.61], [-6.58, 3.37, 13.55], [-4.93, 0.95, 14.08], [-6.58, 4.84, 15.02], [-4.93, 3.89, 15.97], [-6.58, 1.47, 16.49], [-4.93, 2.42, 17.44], [-6.58, 3.37, 18.39], [-4.93, 0.95, 18.91], [-6.58, 4.84, 19.86], [-4.93, 3.89, 20.81], [-6.58, 1.47, 21.33], [-4.93, 2.42, 22.28], [-6.58, 3.37, 23.22], [-4.93, 0.95, 23.75], [-6.58, 0.0, 24.69], [-4.93, 3.89, 25.64], [-6.58, 6.31, 6.82], [-4.93, 7.25, 7.77], [-6.58, 8.2, 8.72], [-4.93, 5.78, 9.24], [-6.58, 9.67, 10.19], [-4.93, 8.72, 11.14], [-6.58, 6.31, 11.66], [-4.93, 7.25, 12.61], [-6.58, 8.2, 13.55], [-4.93, 5.78, 14.08], [-6.58, 9.67, 15.02], [-4.93, 8.72, 15.97], [-6.58, 6.31, 16.49], [-4.93, 7.25, 17.44], [-6.58, 8.2, 18.39], [-4.93, 5.78, 18.91], [-6.58, 0.0, 19.86], [-4.93, 8.72, 20.81], [-6.58, 6.31, 21.33], [-4.93, 7.25, 22.28], [-6.58, 8.2, 23.22], [-4.93, 5.78, 23.75], [-6.58, 4.84, 24.69], [-4.93, 8.72, 25.64], [-3.29, 1.47, 6.82], [-1.64, 2.42, 7.77], [-3.29, 3.37, 8.72], [-1.64, 0.95, 9.24], [-3.29, 4.84, 10.19], [-1.64, 3.89, 11.14], [-3.29, 1.47, 11.66], [-1.64, 2.42, 12.61], [-3.29, 3.37, 13.55], [-1.64, 0.95, 14.08], [-3.29, 4.84, 15.02], [-1.64, 3.89, 15.97], [-3.29, 1.47, 16.49], [-1.64, 2.42, 17.44], [-3.29, 3.37, 18.39], [-1.64, 0.95, 18.91], [-3.29, 4.84, 19.86], [-1.64, 3.89, 20.81], [-3.29, 1.47, 21.33], [-1.64, 2.42, 22.28], [-3.29, 3.37, 23.22], [-1.64, 0.95, 23.75], [-3.29, 0.0, 24.69], [-1.64, 3.89, 25.64], [-3.29, 6.31, 6.82], [-1.64, 7.25, 7.77], [-3.29, 8.2, 8.72], [-1.64, 5.78, 9.24], [-3.29, 9.67, 10.19], [-1.64, 8.72, 11.14], [-3.29, 6.31, 11.66], [-1.64, 7.25, 12.61], [-3.29, 8.2, 13.55], [-1.64, 5.78, 14.08], [-3.29, 9.67, 15.02], [-1.64, 8.72, 15.97], [-3.29, 6.31, 16.49], [-1.64, 7.25, 17.44], [-3.29, 8.2, 18.39], [-1.64, 5.78, 18.91], [-3.29, 0.0, 19.86], [-1.64, 8.72, 20.81], [-3.29, 6.31, 21.33], [-1.64, 7.25, 22.28], [-3.29, 8.2, 23.22], [-1.64, 5.78, 23.75], [-3.29, 4.84, 24.69], [-1.64, 8.72, 25.64], [0.0, 1.47, 6.82], [-8.22, 2.42, 7.77], [0.0, 3.37, 8.72], [-8.22, 0.95, 9.24], [0.0, 4.84, 10.19], [-8.22, 3.89, 11.14], [0.0, 1.47, 11.66], [-8.22, 2.42, 12.61], [0.0, 3.37, 13.55], [-8.22, 0.95, 14.08], [0.0, 4.84, 15.02], [-8.22, 3.89, 15.97], [0.0, 1.47, 16.49], [-8.22, 2.42, 17.44], [0.0, 3.37, 18.39], [-8.22, 0.95, 18.91], [0.0, 4.84, 19.86], [-8.22, 3.89, 20.81], [0.0, 1.47, 21.33], [-8.22, 2.42, 22.28], [0.0, 3.37, 23.22], [-8.22, 0.95, 23.75], [0.0, 0.0, 24.69], [-8.22, 3.89, 25.64], [0.0, 6.31, 6.82], [-8.22, 7.25, 7.77], [0.0, 8.2, 8.72], [-8.22, 5.78, 9.24], [0.0, 9.67, 10.19], [-8.22, 8.72, 11.14], [0.0, 6.31, 11.66], [-8.22, 7.25, 12.61], [0.0, 8.2, 13.55], [-8.22, 5.78, 14.08], [0.0, 9.67, 15.02], [-8.22, 8.72, 15.97], [0.0, 6.31, 16.49], [-8.22, 7.25, 17.44], [0.0, 8.2, 18.39], [-8.22, 5.78, 18.91], [0.0, 0.0, 19.86], [-8.22, 8.72, 20.81], [0.0, 6.31, 21.33], [-8.22, 7.25, 22.28], [0.0, 8.2, 23.22], [-8.22, 5.78, 23.75], [0.0, 4.84, 24.69], [-8.22, 8.72, 25.64], [-9.01, 1.64, 46.94], [-8.02, 4.54, 45.9], [-0.13, 3.57, 44.4], [-7.04, 2.61, 44.4], [-9.01, 1.64, 42.91], [-8.02, 4.54, 41.92], [-9.01, 1.64, 39.72], [-8.02, 4.54, 38.72], [-0.12, 3.57, 37.22], [-7.03, 2.61, 37.22], [-9.01, 1.64, 35.73], [-8.02, 4.54, 34.73], [-9.01, 1.64, 32.53], [-7.97, 4.59, 31.4], [-0.15, 3.57, 30.12], [-6.98, 2.57, 30.04], [-9.02, 1.71, 28.61], [-7.99, 4.73, 28.17], [-5.06, 3.58, 46.94], [-4.07, 6.48, 45.9], [-6.05, 5.51, 44.4], [-3.09, 4.54, 44.4], [-5.06, 3.58, 42.91], [-4.07, 6.47, 41.92], [-5.06, 3.57, 39.72], [-4.07, 6.47, 38.72], [-6.04, 5.51, 37.22], [-3.08, 4.54, 37.22], [-5.06, 3.57, 35.73], [-4.07, 6.47, 34.73], [-5.06, 3.57, 32.53], [-4.08, 6.48, 31.5], [-5.91, 5.64, 29.93], [-3.11, 4.55, 30.01], [-5.02, 3.6, 28.34], [-3.68, 6.24, 27.01], [-7.03, 7.44, 46.94], [-6.05, 0.68, 45.9], [-8.02, 9.38, 44.4], [-5.06, 8.41, 44.4], [-7.04, 7.44, 42.91], [-6.04, 0.67, 41.92], [-7.03, 7.44, 39.72], [-6.04, 0.67, 38.72], [-8.02, 9.38, 37.22], [-5.06, 8.41, 37.22], [-7.03, 7.44, 35.73], [-6.04, 0.67, 34.73], [-7.03, 7.44, 32.53], [-6.02, 0.68, 31.49], [-7.91, 9.43, 30.0], [-5.06, 8.42, 29.86], [-7.03, 7.63, 28.31], [-6.39, 1.05, 27.09], [-3.09, 9.38, 46.94], [-2.1, 2.61, 45.9], [-4.08, 1.64, 44.4], [-1.12, 0.67, 44.4], [-3.09, 9.38, 42.91], [-2.1, 2.61, 41.92], [-3.08, 9.38, 39.72], [-2.1, 2.61, 38.72], [-4.07, 1.64, 37.22], [-1.11, 0.67, 37.22], [-3.08, 9.38, 35.73], [-2.1, 2.61, 34.73], [-3.08, 9.38, 32.53], [-2.14, 2.57, 31.42], [-4.16, 1.55, 29.94], [-1.12, 0.64, 30.11], [-3.06, 9.21, 28.34], [-2.12, 2.36, 27.89], [-1.11, 5.51, 46.94], [-0.13, 8.41, 45.9], [-2.1, 7.44, 44.4], [-9.01, 6.48, 44.4], [-1.12, 5.51, 42.91], [-0.12, 8.41, 41.92], [-1.11, 5.51, 39.72], [-0.12, 8.41, 38.72], [-2.1, 7.44, 37.22], [-9.01, 6.47, 37.22], [-1.11, 5.51, 35.73], [-0.12, 8.41, 34.73], [-1.11, 5.51, 32.53], [-0.12, 8.41, 31.42], [-2.2, 7.38, 30.0], [-9.02, 6.51, 30.14], [-1.11, 5.44, 28.56], [-0.1, 8.39, 28.07]], "relaxed_positions_A": [[-6.58, 1.47, 6.82], [-4.93, 2.42, 7.77], [-6.58, 3.37, 8.72], [-4.93, 0.95, 9.24], [-6.58, 4.84, 10.19], [-4.93, 3.89, 11.14], [-6.58, 1.47, 11.66], [-4.93, 2.42, 12.61], [-6.58, 3.37, 13.55], [-4.93, 0.95, 14.08], [-6.58, 4.84, 15.02], [-4.93, 3.89, 15.97], [-6.58, 1.47, 16.49], [-4.93, 2.42, 17.44], [-6.58, 3.37, 18.39], [-4.93, 0.95, 18.91], [-6.58, 4.84, 19.86], [-4.91, 3.85, 20.74], [-6.61, 1.43, 21.4], [-4.92, 2.47, 22.24], [-6.5, 3.53, 23.03], [-4.98, 1.12, 23.78], [-6.47, 0.01, 24.78], [-4.97, 3.86, 25.62], [-6.58, 6.31, 6.82], [-4.93, 7.25, 7.77], [-6.58, 8.2, 8.72], [-4.93, 5.78, 9.24], [-6.58, 9.67, 10.19], [-4.93, 8.72, 11.14], [-6.58, 6.31, 11.66], [-4.93, 7.25, 12.61], [-6.58, 8.2, 13.55], [-4.93, 5.78, 14.08], [-6.58, 9.67, 15.02], [-4.93, 8.72, 15.97], [-6.58, 6.31, 16.49], [-4.93, 7.25, 17.44], [-6.58, 8.2, 18.39], [-4.93, 5.78, 18.91], [-6.58, 0.0, 19.86], [-4.94, 8.69, 20.79], [-6.59, 6.27, 21.38], [-4.94, 7.21, 22.32], [-6.5, 8.29, 23.2], [-5.0, 5.82, 23.9], [-6.67, 4.61, 24.76], [-4.62, 9.02, 25.6], [-3.29, 1.47, 6.82], [-1.64, 2.42, 7.77], [-3.29, 3.37, 8.72], [-1.64, 0.95, 9.24], [-3.29, 4.84, 10.19], [-1.64, 3.89, 11.14], [-3.29, 1.47, 11.66], [-1.64, 2.42, 12.61], [-3.29, 3.37, 13.55], [-1.64, 0.95, 14.08], [-3.29, 4.84, 15.02], [-1.64, 3.89, 15.97], [-3.29, 1.47, 16.49], [-1.64, 2.42, 17.44], [-3.29, 3.37, 18.39], [-1.64, 0.95, 18.91], [-3.29, 4.84, 19.86], [-1.69, 3.8, 20.69], [-3.3, 1.36, 21.44], [-1.64, 2.41, 22.22], [-3.24, 3.33, 23.36], [-1.4, 1.05, 23.77], [-3.21, 0.19, 24.35], [-1.35, 5.1, 25.85], [-3.29, 6.31, 6.82], [-1.64, 7.25, 7.77], [-3.29, 8.2, 8.72], [-1.64, 5.78, 9.24], [-3.29, 9.67, 10.19], [-1.64, 8.72, 11.14], [-3.29, 6.31, 11.66], [-1.64, 7.25, 12.61], [-3.29, 8.2, 13.55], [-1.64, 5.78, 14.08], [-3.29, 9.67, 15.02], [-1.64, 8.72, 15.97], [-3.29, 6.31, 16.49], [-1.64, 7.25, 17.44], [-3.29, 8.2, 18.39], [-1.64, 5.78, 18.91], [-3.29, 0.0, 19.86], [-1.63, 8.7, 20.77], [-3.35, 6.3, 21.3], [-1.65, 7.2, 22.18], [-3.25, 8.26, 23.08], [-1.82, 5.67, 23.53], [-3.31, 4.92, 24.84], [-1.84, 9.04, 25.59], [0.0, 1.47, 6.82], [-8.22, 2.42, 7.77], [0.0, 3.37, 8.72], [-8.22, 0.95, 9.24], [0.0, 4.84, 10.19], [-8.22, 3.89, 11.14], [0.0, 1.47, 11.66], [-8.22, 2.42, 12.61], [0.0, 3.37, 13.55], [-8.22, 0.95, 14.08], [0.0, 4.84, 15.02], [-8.22, 3.89, 15.97], [0.0, 1.47, 16.49], [-8.22, 2.42, 17.44], [0.0, 3.37, 18.39], [-8.22, 0.95, 18.91], [0.0, 4.84, 19.86], [-8.2, 3.83, 20.77], [0.06, 1.42, 21.37], [-8.24, 2.43, 22.43], [-0.11, 3.64, 22.8], [-8.29, 0.83, 23.89], [0.07, -0.3, 24.89], [-8.41, 3.39, 24.74], [0.0, 6.31, 6.82], [-8.22, 7.25, 7.77], [0.0, 8.2, 8.72], [-8.22, 5.78, 9.24], [0.0, 9.67, 10.19], [-8.22, 8.72, 11.14], [0.0, 6.31, 11.66], [-8.22, 7.25, 12.61], [0.0, 8.2, 13.55], [-8.22, 5.78, 14.08], [0.0, 9.67, 15.02], [-8.22, 8.72, 15.97], [0.0, 6.31, 16.49], [-8.22, 7.25, 17.44], [0.0, 8.2, 18.39], [-8.22, 5.78, 18.91], [0.0, 0.0, 19.86], [-8.23, 8.7, 20.82], [0.07, 6.29, 21.36], [-8.17, 7.3, 22.34], [-0.06, 8.05, 23.33], [-8.15, 5.92, 23.92], [0.01, 4.85, 24.42], [-7.98, 8.52, 25.57], [-9.0, 1.82, 46.64], [-8.02, 4.72, 45.6], [-0.13, 3.75, 44.11], [-7.03, 2.78, 44.1], [-9.01, 1.82, 42.62], [-8.02, 4.72, 41.62], [-9.0, 1.82, 39.42], [-8.02, 4.72, 38.42], [-0.12, 3.75, 36.92], [-7.03, 2.78, 36.92], [-9.0, 1.82, 35.43], [-8.02, 4.72, 34.43], [-9.0, 1.82, 32.23], [-7.99, 4.74, 31.27], [-0.11, 3.77, 29.78], [-7.06, 2.81, 29.74], [-9.08, 1.89, 28.32], [-7.87, 4.92, 27.1], [-5.06, 3.75, 46.64], [-4.07, 6.66, 45.6], [-6.05, 5.69, 44.11], [-3.09, 4.72, 44.1], [-5.06, 3.75, 42.62], [-4.07, 6.65, 41.62], [-5.05, 3.75, 39.42], [-4.07, 6.65, 38.42], [-6.04, 5.69, 36.92], [-3.08, 4.72, 36.92], [-5.05, 3.75, 35.43], [-4.07, 6.65, 34.43], [-5.05, 3.75, 32.23], [-4.08, 6.66, 31.24], [-6.03, 5.73, 29.7], [-3.07, 4.7, 29.77], [-5.02, 3.72, 28.28], [-3.95, 6.4, 27.02], [-7.03, 7.62, 46.64], [-6.04, 0.85, 45.6], [-8.02, 9.55, 44.11], [-5.06, 8.59, 44.1], [-7.03, 7.62, 42.62], [-6.04, 0.85, 41.62], [-7.03, 7.62, 39.42], [-6.04, 0.85, 38.42], [-8.02, 9.55, 36.92], [-5.05, 8.59, 36.92], [-7.03, 7.62, 35.43], [-6.04, 0.85, 34.43], [-7.03, 7.62, 32.23], [-6.03, 0.85, 31.24], [-7.96, 9.62, 29.75], [-5.06, 8.59, 29.64], [-7.02, 7.72, 28.14], [-6.36, 1.12, 27.08], [-3.08, 9.56, 46.64], [-2.1, 2.79, 45.6], [-4.07, 1.82, 44.11], [-1.11, 0.85, 44.1], [-3.09, 9.56, 42.62], [-2.09, 2.78, 41.62], [-3.08, 9.55, 39.42], [-2.09, 2.78, 38.42], [-4.07, 1.82, 36.92], [-1.11, 0.85, 36.92], [-3.08, 9.55, 35.43], [-2.09, 2.78, 34.43], [-3.08, 9.55, 32.23], [-2.12, 2.75, 31.25], [-4.08, 1.73, 29.7], [-1.16, 0.87, 29.76], [-3.1, 9.44, 28.06], [-2.14, 2.58, 27.12], [-1.11, 5.69, 46.64], [-0.12, 8.59, 45.6], [-2.1, 7.62, 44.11], [-9.01, 6.65, 44.1], [-1.11, 5.69, 42.62], [-0.12, 8.59, 41.62], [-1.11, 5.69, 39.42], [-0.12, 8.59, 38.42], [-2.09, 7.62, 36.92], [-9.0, 6.65, 36.92], [-1.11, 5.69, 35.43], [-0.12, 8.59, 34.43], [-1.11, 5.69, 32.23], [-0.12, 8.59, 31.16], [-2.18, 7.6, 29.73], [-8.91, 6.63, 29.74], [-1.11, 5.67, 28.34], [-0.07, 8.62, 27.67]], "largest_force_eV_per_A": 0.06}, "notes_on_the_results": {"warnings": ["The joined cell has rearranged, moving an atom of F in MnF₂ by 1.3 Å, and another search could end elsewhere."]}, "run_times": ["structure search with the learned potential PET-MAD and D3 (234 atoms): 247 s on 16 vCPUs (AMD EPYC).", "r²SCAN+rVV10 potentials and edges of a bulk crystal in our DFT code, 2 runs (6 atoms): 5 to 6 s each on 16 vCPUs (AMD EPYC).", "HSE06 band edges of a bulk crystal in our DFT code, 2 runs (6 atoms): 6 to 20 s each on 16 vCPUs (AMD EPYC, Intel Xeon).", "r²SCAN+rVV10 relaxation of a slab in our DFT code, 5 runs (90 to 234 atoms): 38 to 3,973 s each on 16 vCPUs (Intel Xeon).", "r²SCAN+rVV10 single point of a slab in our DFT code, 3 runs (90 to 234 atoms): 41 to 351 s each on 16 vCPUs (AMD EPYC, Intel Xeon)."]}